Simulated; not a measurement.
{"title": "Diffusion of S through TiAl, as an interstitial", "series": ["Light impurities in TiAl, between the sites", "S in intermetallic compounds, between the sites"], "method": "Plane-wave PAW DFT in VASP 6.6.1, in a neutral periodic cell of the ideal crystal, of fixed size, with no spin–orbit coupling. The supercells have no spin, though PBEsol tested the guest's main structures for a moment. The learned potentials PET-MAD-S 1.6 and PET-OMat-S 1.0 proposed structures and shaped the optimiser's steps, and give none of the values. r²SCAN relaxed them with quicker settings: a coarse 2×2×2 k-mesh, a smearing of 0.2 eV, a cutoff of 400 eV, and softer PAW datasets, some with fewer semicore shells. Those also gave the guest's force constants, by central differences with the host held still. Its final energies are single points at 500 eV, with the recommended or harder datasets, on a 5×5×4 mesh in the coarse mesh's density (Harris's energy), extrapolated from a smearing of 0.1 eV to none. For those each structure was given any symmetry that it had within 0.1 Å, and stretched to those datasets' lattice, which was relaxed at 800 eV. r²SCAN+rVV10, PBEsol and RPBE gave single points at those structures on the coarse mesh, stretched to each one's own lattice (for r²SCAN+rVV10 only to first order, by the pressure), and take r²SCAN's correction for the mesh and its force constants. Each relaxed its own gases and elements.", "search": "Between them the potentials found 10 forms and tried 66 paths. r²SCAN's runs on those that could matter numbered 9 for single points, 1 for relaxations and 2 for searches for saddles. Each new saddle that converged was followed down to its ends. Twenty random cases were searched again, harder and from another seed but with the same potentials. They gave no path that was over 0.02 eV (1%) lower. The guest may push out a host atom that stays near, but the crystal has no other defect. In a real film, grain boundaries are often much faster than the lattice.", "definitions": "A migration barrier is the highest saddle of the lowest path found on which the guest can travel without end in those directions, over its lowest form. Directions are on the conventional cell's three axes. The diffusivity is a lone interstitial's, from harmonic transition-state theory for each hop found, summed over the crystal's network of them. It counts only the guest's own vibrations, and leaves out the host's, tunnelling, recrossing, expansion, melting and changes of phase. The theory fails where a barrier is under a few kT, and an error of 0.1 eV is 0.75 decades at 400 °C. The activation energy and D₀ are those of the tangent to ln D against 1/kT. The permeability is the interstitials' steady flux times a film's thickness, with 1 bar of each named gas on one side and no guest on the other. It assumes a dilute solution, surfaces in equilibrium with the gases, and that no compound of the guest forms, so under a reactive gas it's only a coefficient, to be scaled down to the guest's real activity. A relaxation volume is the defect's swelling of the crystal at a fixed shape: the rise in the cell's pressure times its volume, over the bulk modulus for an even scaling of the perfect crystal. A free crystal's can differ much where the crystal is anisotropic or its atoms shift under pressure, and a small one even in sign. The strain energy is roughly what the even swelling would release, and hasn't been taken off.", "known_errors": "We found no sound measurement for this sort of guest and host, so these values are unchecked. In tests, a still finer mesh moved barriers by up to 0.04 eV (3%) in eight cases, harder datasets at 600 eV by up to 0.01 eV (1%) in six, and a self-consistent density by as much in five. The fine mesh's own correction can be 0.2 eV (about 10%), so the path that the coarse one chose may not be quite the lowest. The cell's size wasn't tested. Relaxation volumes come from the coarse mesh, and were up to 12% off for five interstitials, and probably about 20% for copper's vacancy, though one doubtful test gave 50%. A hop that seemed to lie well under the highest had only one single point, which can miss its top.", "doubts": ["In tests with spin in another program, r²SCAN gave this crystal moments, alone or around a vacancy, which are probably an error of that functional. These runs leave them out."], "host": {"name": "TiAl", "structure": "CuAu type", "space_group": "P4/mmm (123)", "r²SCAN lattice constants, Å": [2.812, 2.812, 4.065], "r²SCAN bulk modulus, under a uniform stretch with no relaxation, GPa": 121, "supercell": "96 sites, about 11 Å or more from their images", "formation energy, eV per atom": {"r²SCAN": -0.45, "r²SCAN+rVV10": -0.45, "PBEsol": -0.41, "RPBE": -0.4}, "r²SCAN mean Bader charges, e": {"Ti": 0.76, "Al": -0.76}}, "traps": "In r²SCAN, the Al vacancy binds this guest by 3.22 eV. In r²SCAN, the Ti vacancy binds this guest by 2.20 eV. With vacancies in equilibrium, r²SCAN has at most about 10^-3 of the guests as interstitials at 400 °C. So a measured diffusivity would be that much lower, unless the guest moves faster with vacancies, which wasn't calculated. Such traps lower the effective diffusivity, but not the steady permeation by interstitials.", "values": {"migration barrier in all three dimensions, eV": {"static": {"r²SCAN": 2.0, "r²SCAN+rVV10": 2.0, "PBEsol": 1.96, "RPBE": 1.81}, "with zero-point energies": {"r²SCAN": 1.97, "r²SCAN+rVV10": 1.97, "PBEsol": 1.93, "RPBE": 1.78}}, "agreement": "r²SCAN, r²SCAN+rVV10, PBEsol and RPBE put the lowest static barrier from 1.81 to 2.00 eV, a spread of 9% of r²SCAN's value.", "diffusivity in the fastest direction": {"direction, in r²SCAN at 400 °C": "along [0 0 1]", "log₁₀ D, with D in m²/s": {"100 °C": {"r²SCAN": -32.2, "r²SCAN+rVV10": -32.2, "PBEsol": -31.6, "RPBE": -29.6}, "400 °C": {"r²SCAN": -20.2, "r²SCAN+rVV10": -20.2, "PBEsol": -19.9, "RPBE": -18.8}, "800 °C": {"r²SCAN": -14.6, "r²SCAN+rVV10": -14.7, "PBEsol": -14.4, "RPBE": -13.7}}, "activation energy at 400 °C, eV": {"r²SCAN": 1.99, "r²SCAN+rVV10": 2.0, "PBEsol": 1.95, "RPBE": 1.8}, "log₁₀ D₀ at 400 °C, with D₀ in m²/s": {"r²SCAN": -5.3, "r²SCAN+rVV10": -5.3, "PBEsol": -5.3, "RPBE": -5.3}}, "diffusivity in the slowest direction": {"direction, in r²SCAN at 400 °C": "within the (0 0 1) plane", "log₁₀ D, with D in m²/s": {"100 °C": {"r²SCAN": -32.5, "r²SCAN+rVV10": -32.5, "PBEsol": -31.9, "RPBE": -29.9}, "400 °C": {"r²SCAN": -20.4, "r²SCAN+rVV10": -20.5, "PBEsol": -20.2, "RPBE": -19.1}, "800 °C": {"r²SCAN": -14.9, "r²SCAN+rVV10": -14.9, "PBEsol": -14.8, "RPBE": -14.0}}, "activation energy at 400 °C, eV": {"r²SCAN": 2.0, "r²SCAN+rVV10": 2.01, "PBEsol": 1.95, "RPBE": 1.81}, "log₁₀ D₀ at 400 °C, with D₀ in m²/s": {"r²SCAN": -5.4, "r²SCAN+rVV10": -5.5, "PBEsol": -5.6, "RPBE": -5.5}}, "log₁₀ of the permeability in the fastest direction, in atoms m⁻¹ s⁻¹": {"under S₂": {"100 °C": {"r²SCAN": -7.0, "r²SCAN+rVV10": -4.8, "PBEsol": 0.5, "RPBE": -7.9}, "400 °C": {"r²SCAN": 4.1, "r²SCAN+rVV10": 5.4, "PBEsol": 8.3, "RPBE": 3.6}, "800 °C": {"r²SCAN": 9.3, "r²SCAN+rVV10": 10.1, "PBEsol": 11.9, "RPBE": 9.0}}, "under H₂S and H₂": {"100 °C": {"r²SCAN": -14.9, "r²SCAN+rVV10": -12.7, "PBEsol": -9.5, "RPBE": -15.2}, "400 °C": {"r²SCAN": 0.8, "r²SCAN+rVV10": 2.0, "PBEsol": 3.8, "RPBE": 0.6}, "800 °C": {"r²SCAN": 8.2, "r²SCAN+rVV10": 9.0, "PBEsol": 10.1, "RPBE": 8.0}}}}, "the lowest form, in r²SCAN": {"form": "The guest lies 1.99 Å from the nearest site, which is one of Ti.", "guest's nearest atoms' distances, Å": {"Ti": [2.24, 2.24, 2.24, 2.24], "Al": [2.29, 2.29]}, "guest's Bader charge, e": -2.11, "guest's Bader volume, Å³": 19.8, "quanta of the guest's vibrations, meV": [40, 57, 57], "relaxation volume, Å³": 20.5, "strain energy of the fixed cell, eV": 0.1, "atoms around the guest (x y z from it, Å)": "Ti -1.59 -1.59 0.00; Ti -1.59 1.59 0.00; Ti 1.59 -1.59 0.00; Ti 1.59 1.59 0.00; Al 0.00 0.00 2.29; Al 0.00 0.00 -2.29; Al -2.85 0.00 2.05; Al 2.85 0.00 2.05"}, "the highest saddle for travel in all three dimensions, in r²SCAN": {"on a hop in which": "the guest moves 2.31 Å and an atom of Al moves 1.09 Å", "form": "The guest lies 1.35 Å from the nearest site, which is one of Al. Site with no atom of its own within 0.7 Å: Al (1.4 Å from the guest). An atom of Al (2.1 Å from the guest) lies off the sites, or shares one.", "guest's nearest atoms' distances, Å": {"Al": [2.08, 2.54, 2.54], "Ti": [2.14, 2.42, 2.42]}, "guest's Bader charge, e": -1.96, "guest's Bader volume, Å³": 20.2, "quanta of the guest's vibrations across the path, meV": [29, 67], "relaxation volume, Å³": 21.8, "strain energy of the fixed cell, eV": 0.12, "atoms around the guest (x y z from it, Å)": "Al -1.08 1.08 -1.41; Ti 1.06 -1.06 1.54; Ti -2.04 -0.72 1.09; Ti 0.72 2.04 1.09; Al 2.26 0.69 -0.95; Al -0.69 -2.26 -0.95; Ti 0.68 -0.68 -2.97; Al 2.14 -2.14 -0.90; Ti -2.11 2.11 1.08; Al -0.67 0.67 3.13"}, "path": {"about": "These hops can be repeated without end, with any steps between forms that differ by under 0.35 Å, which are taken to have no barrier and aren't listed. Energies here are r²SCAN's with the quicker settings, which can be 0.1 eV or more off, over form A, which is the lowest. A form with no energy wasn't fully relaxed in DFT, and its shape may be a learned potential's.", "forms": {"A": {"energy, eV": 0.0, "form": "The guest lies 1.99 Å from the nearest site, which is one of Ti.", "guest's nearest atoms' distances, Å": {"Ti": [2.24, 2.24, 2.24, 2.24], "Al": [2.29, 2.29]}}, "B": {"energy, eV": null, "form": "The guest lies 1.11 Å from the nearest site, which is one of Al. Site with no atom of its own within 0.7 Å: Al (1.1 Å from the guest). An atom of Al (2.2 Å from the guest) lies off the sites, or shares one.", "guest's nearest atoms' distances, Å": {"Al": [2.17, 2.37, 2.37], "Ti": [2.38, 2.38]}}}, "hops": [{"from": "A", "to": "B", "in which": "the guest moves 2.31 Å and an atom of Al moves 1.09 Å", "top, eV": 2.0}, {"from": "B", "to": "A", "in which": "the guest moves 2.31 Å and an atom of Al moves 1.09 Å", "top, eV": 2.0}]}, "run_times": ["a perfect crystal, relaxed in r²SCAN in VASP, 4 runs (1 to 2 atoms): 39 to 251 s each on 32 vCPUs (AMD EPYC).", "a perfect crystal, relaxed in PBEsol in VASP, 3 runs (1 to 2 atoms): 27 to 151 s each on 32 vCPUs (AMD EPYC, Intel Xeon).", "a perfect crystal, relaxed in RPBE in VASP, 3 runs (1 to 2 atoms): 27 to 138 s each on 32 vCPUs (AMD EPYC).", "a perfect crystal, relaxed in r²SCAN+rVV10 in VASP, 3 runs (1 to 2 atoms): 52 to 262 s each on 32 vCPUs (AMD EPYC).", "a reference gas, relaxed in r²SCAN in VASP, with its vibrations, 3 runs (2 to 3 atoms): 197 to 384 s each on 16 vCPUs (AMD EPYC).", "a reference gas, relaxed in PBEsol in VASP, with its vibrations, 3 runs (2 to 3 atoms): 159 to 232 s each on 16 vCPUs (AMD EPYC).", "a reference gas, relaxed in RPBE in VASP, with its vibrations, 3 runs (2 to 3 atoms): 90 to 222 s each on 16 vCPUs (AMD EPYC, Intel Xeon).", "a reference gas, relaxed in r²SCAN+rVV10 in VASP, with its vibrations, 3 runs (2 to 3 atoms): 550 to 1,131 s each on 16 vCPUs (AMD EPYC, Intel Xeon).", "single points in r²SCAN and r²SCAN+rVV10 in VASP, with Bader charges by critic2, and r²SCAN's levels on the fine mesh, 4 runs (96 to 97 atoms): 2,860 to 3,655 s each on 32 vCPUs (AMD EPYC, Intel Xeon).", "a PBEsol single point in VASP, on the coarse mesh, 4 runs (96 to 97 atoms): 539 to 714 s each on 16 vCPUs (AMD EPYC, Intel Xeon).", "a RPBE single point in VASP, on the coarse mesh, 4 runs (96 to 97 atoms): 606 to 912 s each on 16 vCPUs (AMD EPYC, Intel Xeon).", "a search for forms and paths with the learned potential PET-MAD-S 1.6, which only proposes structures (97 atoms): 543 s on 8 vCPUs (Intel Xeon).", "a search for forms and paths with the learned potential PET-OMat-S 1.0, which only proposes structures (97 atoms): 257 s on 8 vCPUs (Intel Xeon).", "the choice of the next runs, with any further paths from the learned potential PET-MAD-S 1.6, 4 runs: 1 to 3 s each on 4 vCPUs (AMD EPYC, Intel Xeon).", "a r²SCAN single point in VASP, to screen a proposed structure, 9 runs (97 atoms): 476 to 3,031 s each on 16 vCPUs (AMD EPYC, Intel Xeon).", "a r²SCAN relaxation in VASP, with the guest's force constants (97 atoms): 1,710 s on 32 vCPUs (AMD EPYC).", "a r²SCAN search for a saddle in VASP, with the guest's force constants and a descent to its ends, 2 runs (97 atoms): 3,121 to 5,935 s each on 32 vCPUs (AMD EPYC).", "PBEsol single points in VASP, with and without spin, 2 runs (97 atoms): 1,479 to 1,725 s each on 16 vCPUs (AMD EPYC, Intel Xeon)."]}